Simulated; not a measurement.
{"formula": "La2Zr3Sn4", "space_group": "P2_1/c", "property": "Bader charges", "method": {"name": "r²SCAN, with Bader's analysis of the density", "program": "our DFT code", "known_error": "In our tests on over 100 crystals, our DFT code's and VASP's mean charges of an element differed by 0.01 e in the median, and by about 0.3 e at most, in perchlorates, where our DFT code's match a calculation with all the electrons."}, "notes": ["Sites are numbered by element in the order of the structure's list, and are given only where an element's atoms differ by 0.05 e or more.", "A Bader charge is not an oxidation state: in a salt it's usually smaller, and in an alloy it also counts how the atoms share the space.", "Our own script averages the atoms' charges, and gives any maximum of the density on a bond between two like atoms of a non-metal or metalloid to those atoms.", "Electrons between the atoms, as in an electride, count as an atom's unless the density has a maximum there.", "The values leave out spin–orbit coupling."], "caution": "The crystal's structure or ground state is in some doubt; see the notes after the results.", "values": {"mean_charges_e": {"La": 1.33, "Zr": 1.17, "Sn": -1.54}, "charges_of_unlike_sites_e": {"Zr1": 1.11, "Zr2": 1.2}, "mean_basin_volumes_Å3": {"La": 24.2, "Zr": 18.8, "Sn": 33.4}}, "structure": {"cell": {"a": 8.02, "b": 8.011, "c": 7.894, "beta": 110}, "sites": [["La", "4e", 0.3133, 0.1688, 0.4416], ["Zr", "2a", 0, 0, 0], ["Zr", "4e", 0.2444, 0.6675, 0.2521], ["Sn", "4e", 0.0053, 0.1356, 0.6386], ["Sn", "4e", 0.4108, 0.5434, 0.6415]], "relaxed_in": "r²SCAN", "starting_structure": "a guess, made by putting other elements into another crystal's structure, and relaxing or resizing it with learned potentials"}, "ground_state": {"method": "r²SCAN", "program": "our DFT code", "energy_above_hull_meV_per_atom": 0, "magnetic_order": "ferromagnetic"}, "notes_on_the_results": {"notes": ["The remaining notes are on the crystal's structure and ground state.", "DFT often gives a metal weak moments that the real one lacks, so this one's may not be real."]}, "run_times": {"this_property": ["Our DFT code, r²SCAN single point with Bader charges (18 atoms, 192 k-points, spin-polarised): 2.5 min on 16 vCPUs (AMD EPYC)."]}}